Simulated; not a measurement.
{"material": "Cmce CoGe₂(201) on R-3m Cs₂O(10-14)", "family": "metals on semiconductors and insulators", "design": {"substrate": "Cs2O", "film": "CoGe2", "fit": 1}, "method": "One abrupt interface between two stoichiometric slabs in vacuum, at 0 K, with the film strained to the substrate. Indices are on the axes of each space group's standard setting. Each crystal was relaxed beforehand in r²SCAN+rVV10 in VASP. The learned potential PET-MAD ranked its faces and endings, and with D3 chose the arrangement, and but for magnetic metals and some other magnets set the film's thinning and inner displacements and each slab's far face, which DFT holds as they are. r²SCAN+rVV10 in our DFT code (PAW, 480 eV, dipole correction) relaxed up to 6 Å on each side of the interface, and the same atoms of each slab alone, for up to three pairs of endings. The values are those of the pair with the highest work of separation less the cost of its two cuts, which is the potential's less what the bare slabs gain in DFT. Band edges are those of the unstrained bulk crystals in HSE06, plus any spin–orbit shift from r²SCAN in VASP, lined up by the atoms' potentials in each slab's middle, and followed to the interface along any field there.", "check_against_measurements": {"summary": "The barriers were compared with published measurements on 249 pairs, whatever face was measured and with a pair's two barriers related by its measured gap, and were 0.45 eV off for electrons and 0.53 for holes (root mean square), with the largest misses on wide gaps. Their differences between two substrates under one metal beat predicting none, though for electrons only narrowly without the gaps of over 5 eV, but those between two metals on one substrate didn't: they were 0.44 eV off against 0.38, though 70% of those measured at 0.2 eV or more had the right sign. The works were compared with those of 62 pairs, mostly from liquid drops on ceramics or glass and then raised by 28% (the median by which the solid metals' calculated surface energies exceed their liquids' measured surface tensions), and were 0.76 J/m² too high on average, most of all on nitrides, SiC and diamond, and their differences were worse than predicting none (1.04 against 0.54 J/m²). The dipole is unchecked. Where two metals' barriers were calculated to differ by 0.65 eV or more, the measured difference was typically a third of that, so a ranking of metals is the calculation's, and may not hold in real contacts. The 25 electron barriers that were calculated at 0.6 eV or less, with 1.5 eV or more for holes, were 0.5 eV too low on average. About a fifth of the library was added after this comparison: most of its magnets, ordered alloys and semimetals, every crystal of over 24 atoms, and those with Pr, Nd or a noble gas. Eleven electron barriers with those metals, seven of them Cr's, were then 0.77 eV off, or 0.43 without Cr on BN, which was 2.2 eV too low. Three more were stopped unfinished.", "properties": {"electron barrier": {"bar": "missed, with an error in a change of substrate of 0.63 eV, against a bar of 0.40 and 1.31 for predicting no change", "least_change_taken_as_resolved": "0.65 eV"}, "hole barrier": {"bar": "missed, with an error in a change of substrate of 0.80 eV, against a bar of 0.40 and 1.71 for predicting no change", "least_change_taken_as_resolved": "0.8 eV"}}, "failed": {"a barrier's change between two metals on one substrate": "an error of 0.44 eV, against a bar of 0.40 and 0.38 for predicting no change", "work of separation": "an error in a change of 1.04 J/m², against a bar of 0.45 and 0.54 for predicting no change"}}, "known_limit": "Against measurements of liquid metals on crystals with a gap, this method's works of separation did worse than predicting no change. They are those of ideal, clean faces, and can be many times the measured ones, above all on diamond, SiC and nitrides. Our DFT code often warns that a k-mesh, which is shifted off Γ, lacks the crystal's symmetry. For 107 bulk crystals with that warning, the HSE06 gaps were within 0.1 eV of VASP's. Its effect on the slabs is untested.", "warnings": ["Nothing tests how far the two crystals would react in time, or whether this interface could be grown. Other faces, endings or oxygen contents can give very different values."], "substrate": {"formula": "Cs2O", "space_group": "R-3m", "lattice_lengths_A": [4.155, 4.155, 19.272], "face": "(10-14)", "cells_in_the_ending": 1, "outer_planes_before_relaxing": "Cs₂O, Cs₂O at 2.9 Å", "on_the_relaxed_bare_face": "each element's outermost atom lies at a depth of 0.0 Å for Cs and 0.6 Å for O", "hse06_gap_eV": 2.27, "r2scan_rvv10_gap_without_spin_orbit_coupling_eV": 1.58, "spin_orbit_coupling_included": true, "bare_ionisation_energy_eV": 2.63, "bare_electron_affinity_eV": 0.36}, "film": {"formula": "CoGe2", "space_group": "Cmce", "lattice_lengths_A": [10.748, 5.582, 5.584], "face": "(201)", "cells_in_the_ending": 1, "outer_planes_before_relaxing": "CoGe, CoGe₂ at 0.4 Å, Ge at 0.7 Å, CoGe at 2.1 Å", "on_the_relaxed_bare_face": "each element's outermost atom lies at a depth of 0.0 Å for Ge and 0.3 Å for Co", "note": "The lattice lengths are the unstrained crystal's, and the bare levels the strained film's.", "bare_work_function_eV": 4.85}, "fit": "3 cells of CoGe₂(201) on 4 of Cs₂O(10-14), with [13-2] along [4-40-1], in 133.2 Å² and 192 atoms; the film is strained by +3.5% and −0.8% in the plane and −0.8% along its normal", "values": {"electron_barrier_eV": 1.22, "hole_barrier_eV": 1.05, "work_of_separation_J_per_m2": 0.96, "shortest_distance_across_A": 1.78, "interface_dipole_eV": 3.27}, "standard_errors": {}, "definitions": {"electron_barrier_eV": "The substrate's conduction edge less the Fermi level.", "hole_barrier_eV": "The Fermi level less the substrate's valence edge.", "work_of_separation_J_per_m2": "The energy to part the interface into two relaxed slabs, with the film still strained.", "shortest_distance_across_A": "The shortest distance between an atom of the substrate and one of the film.", "interface_dipole_eV": "How far joining raises the film's levels against the substrate's, from where a common vacuum level puts them."}, "search": ["the learned potential PET-MAD, with D3's dispersion, relaxed 32 placings, and has a work of separation of 0.97 J/m² for this one", "Cs₂O ends, before relaxing and in one cell of its face, in Cs₂O, Cs₂O at 2.9 Å", "CoGe₂ ends, before relaxing and in one cell of its face, in CoGe, CoGe₂ at 0.4 Å, Ge at 0.7 Å, CoGe at 2.1 Å"], "other_endings": [], "bonding": "shortest distance across 1.78 Å (Ge–O, the film's atom first); contacts within 1.17 times their covalent radii and 0.7 Å of both atoms' shortest: Ge–O 1.5 per nm² at 1.78 Å, Co–Cs 6.0 per nm² at 3.32–4.08 Å, Ge–Cs 10.5 per nm² at 3.65–4.16 Å", "structure": {"cell_A": [[8.309, 8.018, 0.0], [-8.309, 8.018, 0.0], [0.0, 0.0, 44.8]], "symbols": "Cs O Cs Cs O Cs Cs O Cs Cs O Cs Cs O Cs Cs O Cs Cs O Cs Cs O Cs Cs O Cs Cs O Cs Cs O Cs Cs O Cs Cs O Cs Cs O Cs Cs O Cs Cs O Cs Cs O Cs Cs O Cs Cs O Cs Cs O Cs Cs O Cs Cs O Cs Cs O Cs Cs O Cs Cs O Cs Cs O Cs Cs O Cs Cs O Cs Ge Co Ge Ge Co Ge Ge Co Ge Ge Co Ge Ge Co Ge Ge Co Ge Ge Co Ge Ge Co Ge Ge Co Ge Ge Co Ge Ge Co Ge Ge Co Ge Ge Co Ge Ge Co Ge Ge Co Ge Ge Co Ge Ge Co Ge Ge Co Ge Ge Co Ge Ge Co Ge Ge Co Ge Ge Co Ge Ge Co Ge Ge Co Ge Ge Co Ge Ge Co Ge Ge Co Ge Ge Co Ge Ge Co Ge Ge Co Ge Ge Co Ge Ge Co Ge Ge Co Ge Ge Co Ge Ge Co Ge Ge Co Ge", "substrate_atoms": 84, "positions_from_the_learned_potential_A": [[-2.1, 8.75, 7.1], [-4.18, 10.36, 7.77], [-2.09, 12.4, 7.4], [-4.15, 11.25, 10.35], [-2.08, 13.21, 10.12], [-0.0, 15.14, 10.19], [-2.08, 13.51, 13.01], [4.15, 7.42, 13.07], [-2.08, 9.36, 13.12], [4.15, 7.64, 15.9], [-2.08, 9.58, 15.95], [-0.0, 11.51, 16.0], [-2.08, 9.8, 18.78], [-4.15, 11.73, 18.83], [-2.08, 13.66, 18.89], [4.07, 4.09, 21.65], [6.11, 6.0, 21.67], [0.03, 15.89, 21.4], [6.68, 6.63, 24.62], [-4.11, 8.8, 23.81], [-2.32, 10.61, 24.63], [-6.25, 8.75, 7.1], [-0.02, 2.34, 7.77], [2.07, 4.39, 7.4], [0.0, 3.23, 10.35], [2.07, 5.19, 10.12], [4.15, 7.13, 10.19], [2.08, 5.49, 13.01], [-0.0, 7.42, 13.07], [-6.23, 9.36, 13.12], [0.0, 7.64, 15.9], [-6.23, 9.58, 15.95], [-4.15, 11.51, 16.0], [-6.23, 9.8, 18.78], [-0.0, 3.71, 18.83], [2.08, 5.65, 18.89], [0.05, 4.06, 21.69], [2.04, 6.22, 21.75], [4.21, 7.92, 22.08], [2.01, 6.53, 24.87], [0.02, 0.84, 23.79], [2.13, 2.42, 24.66], [2.06, 8.75, 7.1], [-0.02, 10.36, 7.77], [2.07, 12.4, 7.4], [0.0, 11.25, 10.35], [2.07, 13.21, 10.12], [-4.16, 7.13, 10.19], [2.08, 13.51, 13.01], [-0.0, 15.44, 13.07], [2.08, 9.36, 13.12], [0.0, 15.66, 15.9], [2.08, 9.58, 15.95], [4.15, 11.51, 16.0], [2.08, 9.8, 18.78], [-0.0, 11.73, 18.83], [2.08, 13.66, 18.89], [-0.05, 12.07, 21.68], [2.07, 13.77, 21.7], [-4.18, 7.84, 21.41], [-6.22, 6.8, 24.45], [-0.21, 8.66, 25.22], [2.0, 10.55, 25.01], [6.21, 8.75, 7.1], [4.13, 10.36, 7.77], [-2.09, 4.39, 7.4], [4.16, 11.25, 10.35], [-2.08, 5.19, 10.12], [-0.0, 7.13, 10.19], [-2.08, 5.49, 13.01], [-4.15, 7.42, 13.07], [6.23, 9.36, 13.12], [-4.15, 7.64, 15.9], [6.23, 9.58, 15.95], [-0.0, 3.49, 16.0], [6.23, 9.8, 18.78], [4.15, 11.73, 18.83], [-2.08, 5.65, 18.89], [-4.08, 4.02, 21.71], [-2.0, 5.95, 21.69], [-0.15, 7.91, 22.02], [-2.49, 6.63, 24.75], [4.28, 8.41, 25.29], [-1.77, 2.53, 24.91], [-0.47, 11.02, 37.7], [-1.9, 12.89, 37.38], [-6.06, 6.89, 37.46], [-0.62, 14.94, 37.43], [0.79, 8.97, 37.29], [-3.06, 10.69, 37.23], [-1.15, 9.18, 35.94], [0.8, 10.82, 35.51], [2.19, 12.86, 35.54], [-0.51, 12.86, 35.51], [0.82, 14.92, 35.43], [-3.86, 8.47, 35.19], [-5.59, 7.15, 33.95], [-1.97, 8.73, 33.68], [-3.34, 10.78, 33.6], [-0.61, 10.76, 33.59], [-1.96, 12.83, 33.55], [-0.05, 14.39, 33.25], [1.69, 13.07, 32.05], [6.38, 6.61, 31.74], [-3.34, 8.66, 31.7], [-0.51, 8.69, 31.71], [0.84, 10.72, 31.62], [-1.08, 12.3, 31.34], [-2.82, 11.02, 30.05], [0.79, 12.56, 29.89], [-0.59, 14.61, 29.71], [-6.18, 6.59, 29.8], [-1.96, 8.66, 29.83], [-0.0, 10.26, 29.32], [-3.53, 8.71, 28.01], [-1.88, 10.43, 27.96], [-0.59, 12.58, 27.76], [2.23, 12.57, 27.89], [6.18, 6.68, 27.9], [-0.49, 8.54, 26.99], [5.07, 11.02, 37.7], [-4.67, 4.87, 37.38], [-0.52, 6.89, 37.46], [-3.38, 6.93, 37.43], [6.33, 8.97, 37.29], [2.48, 10.69, 37.23], [4.39, 9.18, 35.94], [-1.97, 2.8, 35.51], [-0.58, 4.84, 35.54], [-3.28, 4.84, 35.51], [-1.94, 6.9, 35.43], [1.67, 8.47, 35.19], [-0.05, 7.15, 33.95], [3.57, 8.73, 33.68], [2.2, 10.78, 33.6], [4.93, 10.76, 33.59], [-4.73, 4.81, 33.55], [-2.82, 6.37, 33.25], [-1.07, 5.07, 32.04], [-4.71, 6.61, 31.73], [2.2, 8.67, 31.71], [5.03, 8.68, 31.71], [-1.95, 2.7, 31.64], [-3.84, 4.28, 31.35], [2.71, 11.02, 30.09], [-1.96, 4.53, 29.9], [-3.3, 6.59, 29.76], [-0.65, 6.62, 29.8], [3.59, 8.63, 29.82], [5.57, 10.21, 29.35], [1.89, 8.8, 28.18], [3.66, 10.45, 28.02], [-3.36, 4.52, 27.82], [-0.57, 4.57, 27.83], [-4.74, 6.59, 27.94], [4.63, 8.44, 27.04], [2.3, 3.0, 37.7], [0.87, 4.87, 37.38], [5.02, 6.89, 37.46], [2.15, 6.93, 37.43], [-4.75, 8.97, 37.29], [-0.29, 2.67, 37.23], [-6.69, 9.18, 35.94], [-4.74, 10.82, 35.51], [4.96, 4.84, 35.54], [2.26, 4.84, 35.51], [3.59, 6.9, 35.43], [7.21, 8.47, 35.19], [5.49, 7.15, 33.95], [-7.5, 8.73, 33.68], [-0.57, 2.77, 33.6], [2.16, 2.75, 33.59], [0.81, 4.81, 33.55], [2.72, 6.37, 33.25], [4.47, 5.05, 32.05], [0.83, 6.62, 31.74], [-0.57, 0.65, 31.7], [-6.06, 8.68, 31.72], [-4.7, 10.68, 31.61], [1.69, 4.28, 31.36], [-0.06, 2.98, 30.12], [3.58, 4.53, 29.91], [2.2, 6.58, 29.76], [4.89, 6.59, 29.8], [-7.48, 8.65, 29.8], [-5.54, 10.31, 29.36], [7.35, 8.81, 28.13], [0.79, 2.48, 28.04], [2.16, 4.56, 27.87], [-3.36, 12.57, 27.8], [0.7, 6.64, 27.94], [-6.19, 8.46, 27.73]], "relaxed_positions_A": [[-2.1, 8.75, 7.1], [-4.18, 10.36, 7.77], [-2.09, 12.4, 7.4], [-4.15, 11.25, 10.35], [-2.08, 13.21, 10.12], [-0.0, 15.14, 10.19], [-2.08, 13.51, 13.01], [4.15, 7.42, 13.07], [-2.08, 9.36, 13.12], [4.15, 7.64, 15.9], [-2.08, 9.58, 15.95], [0.0, 11.51, 16.0], [-2.08, 9.8, 18.78], [-4.15, 11.73, 18.83], [-2.08, 13.66, 18.89], [4.06, 4.02, 21.66], [6.13, 5.94, 21.74], [0.02, 15.84, 21.36], [6.64, 6.6, 24.6], [-4.13, 8.82, 23.76], [-2.36, 10.59, 24.62], [-6.25, 8.75, 7.1], [-0.02, 2.34, 7.77], [2.07, 4.39, 7.4], [0.0, 3.23, 10.35], [2.07, 5.19, 10.12], [4.15, 7.13, 10.19], [2.08, 5.49, 13.01], [0.0, 7.42, 13.07], [-6.23, 9.36, 13.12], [0.0, 7.64, 15.9], [-6.23, 9.58, 15.95], [-4.15, 11.51, 16.0], [-6.23, 9.8, 18.78], [0.0, 3.71, 18.83], [2.08, 5.65, 18.89], [0.04, 4.0, 21.69], [2.05, 6.19, 21.83], [4.24, 7.86, 22.02], [1.98, 6.46, 24.79], [-0.05, 0.82, 23.76], [2.1, 2.36, 24.63], [2.06, 8.75, 7.1], [-0.02, 10.36, 7.77], [2.07, 12.4, 7.4], [0.0, 11.25, 10.35], [2.07, 13.21, 10.12], [-4.16, 7.13, 10.19], [2.08, 13.51, 13.01], [0.0, 15.44, 13.07], [2.08, 9.36, 13.12], [0.0, 15.66, 15.9], [2.08, 9.58, 15.95], [4.15, 11.51, 16.0], [2.08, 9.8, 18.78], [0.0, 11.73, 18.83], [2.08, 13.66, 18.89], [-0.05, 12.01, 21.67], [2.08, 13.75, 21.7], [-4.19, 7.8, 21.36], [-6.27, 6.79, 24.39], [-0.23, 8.63, 25.19], [2.07, 10.4, 24.91], [6.21, 8.75, 7.1], [4.13, 10.36, 7.77], [-2.09, 4.39, 7.4], [4.16, 11.25, 10.35], [-2.08, 5.19, 10.12], [-0.0, 7.13, 10.19], [-2.08, 5.49, 13.01], [-4.15, 7.42, 13.07], [6.23, 9.36, 13.12], [-4.15, 7.64, 15.9], [6.23, 9.58, 15.95], [0.0, 3.49, 16.0], [6.23, 9.8, 18.78], [4.15, 11.73, 18.83], [-2.08, 5.65, 18.89], [-4.1, 3.98, 21.69], [-2.02, 5.92, 21.74], [-0.16, 7.86, 21.98], [-2.54, 6.64, 24.66], [4.24, 8.38, 25.34], [-1.79, 2.48, 24.87], [-0.45, 10.98, 37.72], [-1.89, 12.85, 37.4], [-6.04, 6.85, 37.48], [-0.6, 14.91, 37.45], [0.8, 8.93, 37.31], [-3.05, 10.65, 37.25], [-1.13, 9.15, 35.96], [0.81, 10.78, 35.53], [2.2, 12.82, 35.56], [-0.5, 12.82, 35.53], [0.84, 14.88, 35.45], [-3.85, 8.43, 35.21], [-5.58, 7.11, 33.97], [-1.95, 8.69, 33.7], [-3.32, 10.74, 33.62], [-0.6, 10.72, 33.61], [-1.95, 12.79, 33.57], [-0.04, 14.35, 33.27], [1.71, 13.05, 32.07], [6.39, 6.58, 31.76], [-3.32, 8.65, 31.73], [-0.49, 8.67, 31.74], [0.86, 10.72, 31.63], [-1.06, 12.28, 31.36], [-2.8, 11.0, 30.07], [0.79, 12.53, 29.89], [-0.56, 14.63, 29.75], [-6.17, 6.57, 29.83], [-1.93, 8.7, 29.83], [0.0, 10.22, 29.35], [-3.59, 8.78, 28.08], [-1.85, 10.45, 27.92], [-0.57, 12.59, 27.83], [2.23, 12.58, 27.89], [6.17, 6.7, 27.89], [-0.51, 8.55, 26.95], [5.09, 10.98, 37.72], [-4.66, 4.83, 37.4], [-0.5, 6.85, 37.48], [-3.37, 6.89, 37.45], [6.34, 8.93, 37.31], [2.49, 10.65, 37.25], [4.41, 9.15, 35.96], [-1.96, 2.76, 35.53], [-0.57, 4.8, 35.56], [-3.27, 4.8, 35.53], [-1.93, 6.86, 35.45], [1.69, 8.43, 35.21], [-0.04, 7.11, 33.97], [3.59, 8.69, 33.7], [2.22, 10.74, 33.62], [4.94, 10.72, 33.61], [-4.72, 4.77, 33.57], [-2.81, 6.33, 33.27], [-1.05, 5.05, 32.05], [-4.69, 6.58, 31.76], [2.23, 8.66, 31.72], [5.04, 8.67, 31.72], [-1.93, 2.72, 31.63], [-3.83, 4.27, 31.36], [2.72, 11.01, 30.12], [-1.95, 4.51, 29.88], [-3.28, 6.61, 29.78], [-0.63, 6.63, 29.81], [3.64, 8.64, 29.78], [5.56, 10.2, 29.33], [1.87, 8.81, 28.22], [3.64, 10.49, 28.0], [-3.39, 4.56, 27.88], [-0.52, 4.57, 27.87], [-4.75, 6.62, 27.94], [4.58, 8.4, 27.09], [2.32, 2.96, 37.72], [0.88, 4.83, 37.4], [5.04, 6.85, 37.48], [2.17, 6.89, 37.45], [-4.74, 8.93, 37.31], [-0.28, 2.63, 37.25], [-6.67, 9.15, 35.96], [-4.73, 10.78, 35.53], [4.97, 4.8, 35.56], [2.27, 4.8, 35.53], [3.61, 6.86, 35.45], [7.23, 8.43, 35.21], [5.5, 7.11, 33.97], [-7.49, 8.69, 33.7], [-0.55, 2.73, 33.62], [2.17, 2.71, 33.61], [0.82, 4.77, 33.57], [2.73, 6.33, 33.27], [4.49, 5.03, 32.07], [0.85, 6.58, 31.76], [-0.56, 0.64, 31.73], [-6.05, 8.66, 31.73], [-4.69, 10.68, 31.62], [1.71, 4.26, 31.37], [-0.04, 2.96, 30.13], [3.6, 4.5, 29.91], [2.23, 6.59, 29.77], [4.91, 6.58, 29.84], [-7.45, 8.67, 29.8], [-5.51, 10.27, 29.32], [7.37, 8.82, 28.14], [0.81, 2.5, 28.01], [2.18, 4.57, 27.91], [-3.32, 12.57, 27.86], [0.71, 6.65, 27.91], [-6.31, 8.39, 27.69]], "largest_force_eV_per_A": 0.044}, "run_times": ["structure search with the learned potential PET-MAD and D3 (192 atoms): 375 s on 16 vCPUs (AMD EPYC).", "r²SCAN+rVV10 potentials and edges of a bulk crystal in our DFT code (3 atoms): 3 s on 16 vCPUs (AMD EPYC).", "HSE06 band edges of a bulk crystal in our DFT code (3 atoms): 13 s on 16 vCPUs (Intel Xeon).", "r²SCAN+rVV10 relaxation of a slab in our DFT code, 3 runs (84 to 192 atoms): 131 to 1,187 s each on 16 vCPUs (AMD EPYC, Intel Xeon).", "r²SCAN+rVV10 single point of a slab in our DFT code (192 atoms): 683 s on 60 vCPUs (Intel Xeon).", "r²SCAN+rVV10 single point of a slab in our DFT code, 2 runs (84 to 108 atoms): 207 to 320 s each on 16 vCPUs (AMD EPYC)."]}